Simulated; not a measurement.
{"property": "segregation of a dopant, solute or vacancy to a planar fault", "host": "Si", "host_structure": "diamond-cubic", "fault": "intrinsic stacking fault on (1 1 1)", "guest": "Ge on a site of Si, neutral", "series": ["Guests on sites of Si at the intrinsic stacking fault on (1 1 1) in diamond-cubic Si"], "definition": "A segregation energy is that of the cell with the guest at a site, less that with it at the reference, 12.2 Å from the fault's middle. A negative one means that the fault binds the guest. The record is for this charge alone, which needn't be the stable one.", "method": "r²SCAN in VASP 6.6.1, with plane waves and PAW, in a fixed periodic cell of 192 sites, in which the faults lie 25 Å apart and the guest 13.3 Å from its images. The learned potential PET-MAD, which knows no charge, relaxed 24 starts, with the guest or its neighbours pushed off each site. r²SCAN relaxed every atom, from each ideal site, shaken and without symmetry. It took the PAW files Si and Ge_d, and our own optimiser moved the atoms. Any Bader charges are critic2's, on VASP's grid, and any moments are within the PAW spheres. The plane waves had a cutoff of 390 eV, with Gaussian smearing of 0.01 eV, and energies are taken to zero width. The k-mesh was 2×2×1, shifted off Γ. Each final structure was run with and without spin, unless it had closed shells and a gap of over 0.4 eV, and the lower state kept. HSE06 and PBEsol repeated the main sites as single points on r²SCAN's structures, at 390 and 390 eV. The structures were scaled by 0.999 for PBEsol, which brings the pure host to that functional's own volume. HSE06 began from r²SCAN's spin, at the one k-point (¼, ¼, ¼) and with a coarser grid for the orbitals, and its energies add r²SCAN's change from those to its own mesh and grid. There is no spin–orbit coupling, and no vibration or temperature. Neighbours are listed out to 2.87 Å, or to 1.22 times the nearest one's distance if that is more. The clean fault's and the perfect crystal's values are from smaller cells, with their own meshes and cutoffs.", "known_errors": "No segregation energy has been checked against a measurement. Wider or longer cells moved ten guests' energies by 0.003 eV (3%) on average, and at most by 0.019. A search with about three times the starts, and harder shakes, changed one of 32 cases drawn at random by over 0.01 eV: an interstitial H, by 0.08. None of those guests had a lone pair. Any checks and tests that are quoted were made in another program, our DFT code, on like cells. On 33 cases in semiconductors, the two programs' segregation energies differed on average by 0.005 eV (2%) in r²SCAN and 0.004 (2%) in HSE06, and at most by 0.04 of 1.5 eV.", "segregation_energy_on_the_site_nearest_the_fault's_middle_eV": {"r2SCAN": -0.01, "HSE06": -0.01, "PBEsol": -0.007}, "agreement": "Every method is within 0.01 of zero.", "lowest_site_near_the_fault": {"height_ang": -2.77, "segregation_energy_eV": {"r2SCAN": -0.012, "HSE06": -0.012, "PBEsol": -0.011}}, "sites": [{"height_ang": -0.4, "segregation_energy_eV": {"r2SCAN": -0.01, "HSE06": -0.01, "PBEsol": -0.007}, "r2SCAN": {"without_the_guest": {"stacking": "hexagonal", "neighbours_ang": "3 Si at 2.358, 1 Si at 2.372"}, "neighbours_ang": "3 Si at 2.395, 1 Si at 2.406", "move_off_the_site_ang": 0.01, "bader_charge_e": -0.4, "gap_on_a_mesh_that_misses_the_band_edges_eV": 1.0}}, {"height_ang": -2.77, "segregation_energy_eV": {"r2SCAN": -0.012, "HSE06": -0.012, "PBEsol": -0.011}, "r2SCAN": {"without_the_guest": {"stacking": "hexagonal", "neighbours_ang": "3 Si at 2.357, 1 Si at 2.372"}, "neighbours_ang": "3 Si at 2.393, 1 Si at 2.407", "move_off_the_site_ang": 0.0, "bader_charge_e": -0.4, "gap_on_a_mesh_that_misses_the_band_edges_eV": 1.0}}, {"height_ang": -3.56, "segregation_energy_eV": {"r2SCAN": 0.003}, "r2SCAN": {"without_the_guest": {"stacking": "cubic", "neighbours_ang": "4 Si at 2.356"}, "neighbours_ang": "1 Si at 2.388, 3 Si at 2.393", "move_off_the_site_ang": 0.0, "bader_charge_e": -0.4, "gap_on_a_mesh_that_misses_the_band_edges_eV": 1.0}}, {"height_ang": -5.91, "segregation_energy_eV": {"r2SCAN": 0.002}, "r2SCAN": {"without_the_guest": {"stacking": "cubic", "neighbours_ang": "4 Si at 2.355"}, "neighbours_ang": "4 Si at 2.390", "move_off_the_site_ang": 0.0, "bader_charge_e": -0.4, "gap_on_a_mesh_that_misses_the_band_edges_eV": 1.01}}, {"height_ang": -9.84, "segregation_energy_eV": {"r2SCAN": 0.0}, "r2SCAN": {"without_the_guest": {"stacking": "cubic", "neighbours_ang": "4 Si at 2.355"}, "neighbours_ang": "4 Si at 2.391", "move_off_the_site_ang": 0.0, "bader_charge_e": -0.4, "gap_on_a_mesh_that_misses_the_band_edges_eV": 1.01}}, {"height_ang": -12.19, "role": "the reference", "stands_at_eV": 0.0, "r2SCAN": {"without_the_guest": {"stacking": "cubic", "neighbours_ang": "4 Si at 2.355"}, "neighbours_ang": "4 Si at 2.391", "move_off_the_site_ang": 0.0, "bader_charge_e": -0.4, "gap_on_a_mesh_that_misses_the_band_edges_eV": 1.01}}], "change_in_the_fault's_energy_for_each_percent_of_those_sites_mJ_per_m2": {"about": "It's an estimate for dilute guests spread at random, with no segregation. One part sums the energies on the 8 atomic planes of Si nearest the fault, and is uncertain by about 0.5, from the reference alone. The other is from the fault's own stress, as each per cent changes the lattice by +0.035%, taken as alike along all axes.", "r2SCAN": 0.0, "its_parts": {"from_the_sites": -0.4, "from_the_lattice": 0.4}}, "relaxation_volume_at_the_reference_from_the_cell's_pressure_r2SCAN_ang3": 2.1, "clean_fault_r2SCAN": {"energy_mJ_per_m2": 55.2, "expansion_along_the_normal_ang": 0.042, "volume_for_each_site_ang3": 20.16}, "perfect_crystal_r2SCAN": {"space_group": "Fd-3m (227)", "unstrained_cell_to_which_the_indices_refer": {"a_ang": 5.44, "b_ang": 5.44, "c_ang": 5.44, "alpha": 90.0, "beta": 90.0, "gamma": 90.0}, "bulk_modulus_at_fixed_shape_and_sites_GPa": 98, "unstrained_gap_on_its_own_denser_mesh_eV": 0.78}, "structures_r2SCAN": {"about": "The atoms are those nearest the guest, in Å from it, with z along the fault's normal.", "cell_ang": [[11.54, -6.663, 0.0], [0.0, 13.325, 0.0], [0.0, 0.0, 25.168]], "at_a_height_of_-0.4_ang": ["Ge 0.000 0.000 0.000", "Si 1.952 1.127 0.809", "Si 0.000 -2.254 0.809", "Si -1.952 1.127 0.809", "Si 0.000 0.000 -2.406", "Si -1.926 -3.339 0.007", "Si 1.927 -3.339 0.007", "Si -3.855 0.001 0.007", "Si -1.928 3.338 0.007", "Si 1.929 3.338 0.007", "Si 3.856 0.002 0.007", "Si 1.928 1.113 -3.162", "Si -1.928 1.113 -3.162", "Si 0.000 -2.226 -3.163", "Si 1.928 1.113 3.177", "Si 0.000 -2.226 3.177", "Si -1.928 1.113 3.177", "Si 0.000 0.000 3.954"], "at_the_reference": ["Ge 0.000 0.000 0.000", "Si 1.951 1.127 -0.799", "Si -0.001 -2.253 -0.799", "Si -0.001 0.000 2.392", "Si -1.952 1.127 -0.799", "Si 3.853 0.001 -0.001", "Si 1.926 -3.338 -0.001", "Si -3.854 0.001 0.000", "Si -1.928 3.337 0.000", "Si 1.927 3.338 0.000", "Si -1.927 -3.338 -0.001", "Si 1.926 -1.112 3.148", "Si -0.001 2.226 3.148", "Si -1.929 -1.112 3.148", "Si 1.928 1.114 -3.149", "Si -0.001 -2.226 -3.149", "Si -1.929 1.114 -3.150"]}, "run_times": ["r²SCAN relaxation of the perfect crystal, in VASP (2 atoms): 40 s on 16 vCPUs (AMD EPYC).", "r²SCAN relaxation of a fault, with single points of it and of the perfect crystal, in VASP (16 atoms): 158 s on 32 vCPUs (AMD EPYC).", "a search of a guest's sites and forms on the learned potential PET-MAD (192 atoms): 92 s on 16 vCPUs (AMD EPYC).", "r²SCAN runs of the wide cell without a guest, in VASP, 2 runs (192 atoms): 533 to 1,831 s each on 32 vCPUs (AMD EPYC).", "r²SCAN relaxation and single point of a guest at one site, in VASP, 6 runs (192 atoms): 803 to 1,356 s each on 32 vCPUs (AMD EPYC, Intel Xeon).", "HSE06 single points on r²SCAN's structures, in VASP, 3 runs (192 atoms): 1,511 to 2,164 s each on 32 vCPUs (AMD EPYC, Intel Xeon).", "PBEsol search for the perfect crystal's volume, in VASP (2 atoms): 10 s on 16 vCPUs (Intel Xeon).", "PBEsol single points on r²SCAN's structures, in VASP, 3 runs (192 atoms): 204 to 237 s each on 32 vCPUs (AMD EPYC, Intel Xeon)."]}